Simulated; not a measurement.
{"reaction": "Al(CH3CH(CH3)O)(CH3)2 + Si(OH)2(OSiH3)2 → Al(OSi(OH)(OSiH3)2)(CH3CH(CH3)O)(CH3) + CH4", "site": "Si(OH)2(OSiH3)2 stands for a geminal silanol. The surface is silica.", "what": "Exchange. It breaks Al–C and H–O, and makes Al–O and H–C.", "abbreviations": {"CH3CH(CH3)O": "isopropoxide"}, "about": "In area-selective deposition, unwanted growth often starts at a few sites or flaws of the surface that should stay bare. This is one first reaction at such a site, of a precursor, a fragment of one, an inhibitor, a co-reactant or a by-product. The second reactant is a small molecule that stands for one site of a surface, and its other groups only cap the bonds that would go on into the solid. It's free in the gas, so it lacks the solid's stiffness, crowding and neighbouring sites, and a cap that bends round and binds can set a value or a trend. Each molecule is taken as a monomer, though some dimerise, as many of Al's do. The entropies and rates are those of two free molecules, so they don't give a chance of sticking to a surface. The reaction was listed by rule, so the same pair may react faster in another way, and its molecules may never have been made. A complex may be held by a cap, and needn't be the lowest. Formulas show which atoms were joined at the start, and no multiple bonds.", "method": {"program": "PySCF 2.15.1, in Gaussian basis sets with density fitting. Elements beyond Kr have scalar-relativistic core potentials, and lighter ones no relativity.", "search": "The learned potential OrbMol-v2 searched each molecule's shapes, conformers and spins. It sought the path from random guesses with the bonds half made, and by drawing the free molecules together, and followed each saddle down on both sides. Isomers of one complex are taken to interconvert freely.", "structures": "The lowest few forms of each molecule and the lowest path's saddles were relaxed in ωB97X-D3(BJ), in def2-TZVP with def2-SVP on C and H. So were that path's intermediates, and the reactants' complex and the deepest one where the potential binds them by over 34 kJ/mol, in one whole spin. That functional also gave the harmonic vibrations (by finite differences), the dipoles, the Mayer bond orders and the Hirshfeld charges, whose free atoms are spherical, spin-restricted Hartree–Fock ones.", "energies": "Single points on those structures in def2-TZVPD, with no counterpoise correction. ωB97M-V is the main method, and each molecule has the spin that is lowest in it. Open shells are unrestricted, and so is a singlet saddle, pair's complex or molecule with a partly filled d shell, where ωB97X-D3(BJ) finds that lower. Those states were tested for stability only in that functional, from which the others start. The d⁰ molecules of Cr, Ru and Os were tested too, unless a doubt says otherwise, but are taken as open shells only where all four functionals prefer that by 8 kJ/mol or more, since exact exchange favours it. Other singlet molecules are restricted and untested. r²SCAN has no exact exchange, and usually puts barriers too low. Spin–orbit coupling is left out, but for the levels of free O, OH and halogen atoms, which are from separate first-order PBE0 runs in our DFT code.", "thermal_terms": "Ideal gases at 1 bar, of rigid rotors with unscaled harmonic vibrations, each in one conformer. The entropy of modes under about 100 cm⁻¹ is damped by Grimme's formula. All the methods share these terms.", "rates": "Transition-state theory from the free reactants over each saddle, with Eckart's tunnelling. That is in series with their meeting, as hard spheres 5 Å across, and with the products' parting, by detailed balance with such a meeting (or for a single product, with its falling apart at kT/h). They're forward rates, in the limit of high pressure, with any complex in a steady state. An error of 10 kJ/mol changes one eightfold at 300 °C. The shared entropies' error can be tenfold too, and isn't in the spread."}, "known_errors": ["Against measurements on small molecules, ωB97M-V missed three of our five marks. Its reaction enthalpies are off by 7 kJ/mol on average (8%) in 27 cases with no transition metal, which passed, and by 20 (24%) in 14 with one, which missed. Its 16 rates of abstraction are off threefold on average, which passed. Its 12 other rates are off twentyfold, and their changes between like cases by 106%, which missed. The worst are its only two of transition metals: Ti(NMe2)4 with NH3 is ten million times too slow, for no known reason, and Fe(CO)4 with H2, which changes spin, 20,000 times too fast. Its 20 activation energies are off by 7 kJ/mol (42%), which missed. In that order CCSD(T), which lacks that Ti case, is off by 6%, 16%, elevenfold, eightfold and 21%. Four more cases have no calculated rate. Nearly all the rates are of silanes and germanes, and none is of Mo, W, Ru, Rh or Ir, nor of an exchange between centres, a silylation, an addition to an oxo or a transfer of O.", "In 47 random cases with a rate, most of them small, a separate search from other random starts gave one over ten times higher in 1 (2%), by 300,000 times, and over ten times lower in 2.", "DFT refines only the potential's lowest saddle for a stage, unless that fails. ", "No site's model was checked against a measurement on a surface. So a small difference between two sites may be chance."], "molecules": {"Al(CH3CH(CH3)O)(CH3)2": {"spin": "singlet", "reacting_bonds": ["Al–C 1.95 Å, order 1.08"], "charges_e": ["Al +0.61"], "dipole_D": 0.99, "symmetry_number": 1}, "Si(OH)2(OSiH3)2": {"spin": "singlet", "reacting_bonds": ["H–O 0.96 Å, order 0.93"], "dipole_D": 1.16, "symmetry_number": 1}, "Al(OSi(OH)(OSiH3)2)(CH3CH(CH3)O)(CH3)": {"search": "This form is from a further search, which drew its ligands' loose donor atoms to the metal. It's 4 kJ/mol under the first search's in ωB97M-V, from which the path was sought.", "spin": "singlet", "reacting_bonds": ["Al–O 1.79 Å, order 0.85"], "charges_e": ["Al +0.56"], "dipole_D": 2.54, "symmetry_number": 1}, "CH4": {"spin": "singlet", "reacting_bonds": ["H–C 1.10 Å, order 1.00"], "dipole_D": 0.0, "symmetry_number": 12}}, "reaction_enthalpy_at_298_K_kJ_mol": {"ωB97M-V": -183.8, "PW6B95-D3(BJ)": -192.9, "PBE0-D3(BJ)": -180.5, "r²SCAN-D4": -188.0, "range": "12.4 kJ/mol, 7% of their mean size", "signs": "agree"}, "of_which_zero_point_kJ_mol": 4.9, "reaction_entropy_at_298_K_J_mol_K": -94.8, "ωB97M-V_reaction_free_energy_at_1_bar_kJ_mol": {"100 °C": -148.3, "200 °C": -138.5, "300 °C": -128.4, "400 °C": -118.3}, "paths": [{"whole_spin": "singlet", "tries": 224, "path": "The lowest found. A lower one may exist.", "stages": [{"saddle_between": "the reactants' complex and the products' complex, by descents on the potential, whose saddle is like this one", "imaginary_mode_cm-1": "1266i", "enthalpy_over_the_free_reactants_at_298_K_kJ_mol": {"ωB97M-V": -43.7, "PW6B95-D3(BJ)": -46.2, "PBE0-D3(BJ)": -52.0, "r²SCAN-D4": -60.5, "range": "16.8 kJ/mol, 33% of their mean size", "signs": "agree"}, "of_which_zero_point_kJ_mol": 1.3, "entropy_at_298_K_J_mol_K": -245.0, "parting": ["Al–C 2.10 Å, order 0.73", "H–O 1.18 Å, order 0.44"], "forming": ["Al–O 1.86 Å, order 0.66", "H–C 1.50 Å, order 0.38"], "other_bonds_between_the_two": ["Al–H 1.80 Å, order 0.15"], "charge_on_the_first_reactants_atoms_e": 0.06, "structure_Å": "Al 0.00 0.00 0.00; C 0.26 1.41 -1.53; H 0.62 1.34 -2.57; H -0.84 1.50 -1.64; H 0.64 2.35 -1.11; C -0.05 0.81 1.76; H -0.60 0.20 2.49; H 0.96 0.97 2.16; H -0.54 1.80 1.73; C -3.27 -0.24 0.10; H -2.79 0.56 0.68; H -3.42 0.12 -0.93; H -4.26 -0.43 0.54; C -2.41 -1.50 0.09; H -2.26 -1.83 1.14; C -3.06 -2.64 -0.68; H -2.41 -3.52 -0.69; H -4.03 -2.92 -0.24; H -3.23 -2.33 -1.73; O -1.13 -1.23 -0.48; O 0.40 -2.28 -2.53; H -0.45 -2.04 -2.11; Si 1.62 -2.17 -1.47; O 1.58 -0.69 -0.72; H 1.20 0.25 -1.32; O 1.55 -3.27 -0.28; Si 0.76 -3.45 1.14; H 0.59 -2.14 1.81; H -0.57 -4.07 0.93; H 1.58 -4.33 2.01; O 3.00 -2.34 -2.28; Si 3.42 -2.33 -3.87; H 2.86 -3.51 -4.57; H 4.90 -2.37 -3.94; H 2.93 -1.09 -4.53"}], "lowest_complexes_found": [{"what": "the reactants' complex", "enthalpy_over_the_free_reactants_at_298_K_kJ_mol": {"ωB97M-V": -106.5, "PW6B95-D3(BJ)": -107.2, "PBE0-D3(BJ)": -104.1, "r²SCAN-D4": -106.6, "range": "3.1 kJ/mol, 3% of their mean size", "signs": "agree"}, "entropy_at_298_K_J_mol_K": -228.3, "parting": ["Al–C 1.96 Å, order 1.10", "H–O 0.97 Å, order 0.90"], "forming": ["Al–O 1.97 Å, order 0.50", "H–C 2.87 Å, order 0.00"], "charge_on_the_first_reactants_atoms_e": -0.15}]}], "rates": {"°C": [100, 200, 300, 400], "log10_rate_constant_cm3_per_molecule_and_s": {"ωB97M-V": [-13.1, -14.2, -14.9, -15.3], "PW6B95-D3(BJ)": [-12.7, -13.9, -14.7, -15.1], "PBE0-D3(BJ)": [-11.9, -13.3, -14.1, -14.7], "r²SCAN-D4": [-10.8, -12.3, -13.3, -14.0], "range": [2.3, 1.9, 1.6, 1.3]}, "ωB97M-V_log10_chance_per_collision": [-3.5, -4.7, -5.4, -5.9], "ωB97M-V_limited_at_300_°C_by": "a saddle", "ωB97M-V_tunnelling_factor_at_the_highest_saddle": [1.0, 1.0, 1.0, 1.0]}, "doubts": ["Some of these results are doubtful; see the notes after them."], "notes_on_the_results": {"doubts": ["In the product the new group has bent back and binds the metal again (Al–O 2.04 Å, order 0.43), which lowers its enthalpy and entropy. A surface may not allow that, unless it's by a neighbouring group of the site itself.", "Its highest saddle lies below the free reactants in electronic energy, where transition-state theory overstates the rate. No barrier was sought on the way into the complex before it."]}, "run_times": ["search over shapes, conformers and spins, with the learned potential OrbMol-v2, 3 runs (5 to 20 atoms): 9 to 82 s each on 4 vCPUs (AMD EPYC, Intel Xeon).", "ωB97X-D3(BJ) relaxations and vibrations, and single points in four functionals, in PySCF, 2 runs (15 to 20 atoms): 726 to 1,181 s each on 8 vCPUs (AMD EPYC).", "search over shapes, conformers and spins, with the learned potential OrbMol-v2 (30 atoms): 183 s on 16 vCPUs (AMD EPYC).", "ωB97X-D3(BJ) relaxations and vibrations, and single points in four functionals, in PySCF, 2 runs (30 atoms): 3,284 to 3,384 s each on 32 vCPUs (AMD EPYC).", "ωB97X-D3(BJ) relaxations and vibrations, and single points in four functionals, in PySCF (5 atoms): 15 s on 4 vCPUs (AMD EPYC).", "search for a reaction's path, with the learned potential OrbMol-v2, 2 runs (35 atoms): 1,444 to 1,556 s each on 16 vCPUs (AMD EPYC).", "ωB97X-D3(BJ) saddle search and vibrations, and single points in four functionals, in PySCF (35 atoms): 3,094 s on 32 vCPUs (AMD EPYC).", "ωB97X-D3(BJ) relaxation of a complex, its vibrations, and single points in four functionals, in PySCF (35 atoms): 4,747 s on 32 vCPUs (AMD EPYC).", "search for forms with a further donor on the metal, with the learned potential OrbMol-v2 (30 atoms): 89 s on 8 vCPUs (AMD EPYC)."]}